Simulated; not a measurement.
{"formula": "BaCaAs2O7", "space_group": "P-1", "property": "Bader charges", "method": {"name": "r²SCAN, with Bader's analysis of the density", "program": "our DFT code", "known_error": "In our tests on over 100 crystals, our DFT code's and VASP's mean charges of an element differed by 0.01 e in the median, and by about 0.3 e at most, in perchlorates, where our DFT code's match a calculation with all the electrons."}, "notes": ["Sites are numbered by element in the order of the structure's list, and are given only where an element's atoms differ by 0.05 e or more.", "A Bader charge is not an oxidation state: in a salt it's usually smaller, and in an alloy it also counts how the atoms share the space.", "Our own script averages the atoms' charges, and gives any maximum of the density on a bond between two like atoms of a non-metal or metalloid to those atoms.", "The remaining notes are on the crystal's structure and ground state.", "The gap in r²SCAN is typically 20 to 30% too narrow, by our tests."], "structure": {"cell": {"a": 5.942, "b": 7.29, "c": 7.833, "alpha": 101.17, "beta": 90.28, "gamma": 95.83}, "sites": [["Ba", "2i", 0.22, 0.2685, 0.4336], ["Ca", "2i", 0.195, 0.1611, 0.8966], ["As", "2i", 0.2844, 0.6661, 0.8946], ["As", "2i", 0.3, 0.7704, 0.3112], ["O", "2i", 0.0824, 0.9013, 0.321], ["O", "2i", 0.0892, 0.8181, 0.8868], ["O", "2i", 0.2212, 0.4514, 0.7776], ["O", "2i", 0.2705, 0.6132, 0.1075], ["O", "2i", 0.2817, 0.6375, 0.462], ["O", "2i", 0.4499, 0.1015, 0.681], ["O", "2i", 0.4549, 0.233, 0.1254]], "relaxed_in": "r²SCAN", "starting_structure": "a guess, made by putting other elements into another crystal's structure, and relaxing or resizing it with learned potentials"}, "values": {"mean_charges_e": {"Ba": 1.69, "Ca": 1.65, "As": 2.8, "O": -1.28}, "charges_of_unlike_sites_e": {"O1": -1.3, "O2": -1.31, "O3": -1.27, "O4": -1.25, "O5": -1.28, "O6": -1.27, "O7": -1.28}, "mean_basin_volumes_Å3": {"Ba": 24.4, "Ca": 12.1, "As": 7.8, "O": 16.2}}, "ground_state": {"method": "r²SCAN", "program": "our DFT code", "energy_above_hull_meV_per_atom": 0, "magnetic_order": "none"}, "run_times": {"this_property": ["Our DFT code, r²SCAN single point with Bader charges (22 atoms, 140 k-points): 21 s on 16 vCPUs (AMD EPYC)."]}}